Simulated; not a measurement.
{"reaction": "HfI4 + SiF(OSiH3)3 → HfFI3 + SiI(OSiH3)3", "site": "SiF(OSiH3)3 stands for a fluoride. The surface is silica.", "what": "Exchange. It breaks Hf–I and Si–F, and makes Hf–F and Si–I.", "about": "In area-selective deposition, unwanted growth often starts at a few sites or flaws of the surface that should stay bare. This is one first reaction at such a site, of a precursor, a fragment of one, an inhibitor, a co-reactant or a by-product. The second reactant is a small molecule that stands for one site of a surface, and its other groups only cap the bonds that would go on into the solid. It's free in the gas, so it lacks the solid's stiffness, crowding and neighbouring sites, and a cap that bends round and binds can set a value or a trend. Each molecule is taken as a monomer, though some dimerise, as many of Al's do. The entropies and rates are those of two free molecules, so they don't give a chance of sticking to a surface. The reaction was listed by rule, so the same pair may react faster in another way, and its molecules may never have been made. A complex may be held by a cap, and needn't be the lowest. Formulas show which atoms were joined at the start, and no multiple bonds.", "method": {"program": "PySCF 2.15.1, in Gaussian basis sets with density fitting. Elements beyond Kr have scalar-relativistic core potentials, and lighter ones no relativity.", "search": "The learned potential OrbMol-v2 searched each molecule's shapes, conformers and spins. It sought the path from random guesses with the bonds half made, and by drawing the free molecules together, and followed each saddle down on both sides. Isomers of one complex are taken to interconvert freely.", "structures": "The lowest few forms of each molecule and the lowest path's saddles were relaxed in ωB97X-D3(BJ), in def2-TZVP with def2-SVP on C and H. So were that path's intermediates, and the reactants' complex and the deepest one where the potential binds them by over 34 kJ/mol, in one whole spin. That functional also gave the harmonic vibrations (by finite differences), the dipoles, the Mayer bond orders and the Hirshfeld charges, whose free atoms are spherical, spin-restricted Hartree–Fock ones.", "energies": "Single points on those structures in def2-TZVPD, with no counterpoise correction. ωB97M-V is the main method, and each molecule has the spin that is lowest in it. Open shells are unrestricted, and so is a singlet saddle, pair's complex or molecule with a partly filled d shell, where ωB97X-D3(BJ) finds that lower. Those states were tested for stability only in that functional, from which the others start. The d⁰ molecules of Cr, Ru and Os were tested too, unless a doubt says otherwise, but are taken as open shells only where all four functionals prefer that by 8 kJ/mol or more, since exact exchange favours it. Other singlet molecules are restricted and untested. r²SCAN has no exact exchange, and usually puts barriers too low. Spin–orbit coupling is left out, but for the levels of free O, OH and halogen atoms, which are from separate first-order PBE0 runs in our DFT code.", "CCSD(T)": "On restricted Hartree–Fock orbitals with a frozen core, in def2-TZVPP, plus MP2's change on going to def2-QZVPP. It isn't extrapolated to a complete basis. Transition metals' outer s and p shells, and the d shells of Ga to Br and In to I, are correlated in these valence bases with no counterpoise correction, which overbinds their saddles and complexes (by up to 26 kJ/mol, or 39%, in a few tests in MP2).", "thermal_terms": "Ideal gases at 1 bar, of rigid rotors with unscaled harmonic vibrations, each in one conformer. The entropy of modes under about 100 cm⁻¹ is damped by Grimme's formula. All the methods share these terms.", "rates": "Transition-state theory from the free reactants over each saddle, with Eckart's tunnelling. That is in series with their meeting, as hard spheres 5 Å across, and with the products' parting, by detailed balance with such a meeting (or for a single product, with its falling apart at kT/h). They're forward rates, in the limit of high pressure, with any complex in a steady state. An error of 10 kJ/mol changes one eightfold at 300 °C. The shared entropies' error can be tenfold too, and isn't in the spread."}, "known_errors": ["Against measurements on small molecules, ωB97M-V missed three of our five marks. Its reaction enthalpies are off by 7 kJ/mol on average (8%) in 27 cases with no transition metal, which passed, and by 20 (24%) in 14 with one, which missed. Its 16 rates of abstraction are off threefold on average, which passed. Its 12 other rates are off twentyfold, and their changes between like cases by 106%, which missed. The worst are its only two of transition metals: Ti(NMe2)4 with NH3 is ten million times too slow, for no known reason, and Fe(CO)4 with H2, which changes spin, 20,000 times too fast. Its 20 activation energies are off by 7 kJ/mol (42%), which missed. In that order CCSD(T), which lacks that Ti case, is off by 6%, 16%, elevenfold, eightfold and 21%. Four more cases have no calculated rate. Nearly all the rates are of silanes and germanes, and none is of Mo, W, Ru, Rh or Ir, nor of an exchange between centres, a silylation, an addition to an oxo or a transfer of O.", "In 47 random cases with a rate, most of them small, a separate search from other random starts gave one over ten times higher in 1 (2%), by 300,000 times, and over ten times lower in 2.", "DFT refines only the potential's lowest saddle for a stage, unless that fails. ", "No site's model was checked against a measurement on a surface. So a small difference between two sites may be chance."], "molecules": {"HfI4": {"spin": "singlet", "reacting_bonds": ["Hf–I 2.64 Å, order 1.26"], "charges_e": ["Hf +0.39"], "dipole_D": 0.0, "symmetry_number": 12}, "SiF(OSiH3)3": {"spin": "singlet", "reacting_bonds": ["Si–F 1.58 Å, order 1.22"], "charges_e": ["Si +0.63"], "dipole_D": 2.32, "symmetry_number": 3}, "HfFI3": {"spin": "singlet", "reacting_bonds": ["Hf–F 1.88 Å, order 1.08"], "charges_e": ["Hf +0.55"], "dipole_D": 0.47, "symmetry_number": 3}, "SiI(OSiH3)3": {"spin": "singlet", "reacting_bonds": ["Si–I 2.43 Å, order 1.07"], "charges_e": ["Si +0.53"], "dipole_D": 0.03, "symmetry_number": 3}}, "reaction_enthalpy_at_298_K_kJ_mol": {"ωB97M-V": 31.9, "PW6B95-D3(BJ)": 41.1, "PBE0-D3(BJ)": 35.1, "r²SCAN-D4": 33.8, "CCSD(T)": 46.4, "range": "14.5 kJ/mol, 39% of their mean size", "signs": "agree"}, "of_which_zero_point_kJ_mol": -2.0, "reaction_entropy_at_298_K_J_mol_K": 23.7, "ωB97M-V_reaction_free_energy_at_1_bar_kJ_mol": {"100 °C": 22.8, "200 °C": 19.9, "300 °C": 17.0, "400 °C": 14.0}, "paths": [{"whole_spin": "singlet", "tries": 200, "path": "The lowest found. A lower one may exist.", "stages": [{"saddle_between": "the reactants' complex and the products' complex, by descents in DFT", "imaginary_mode_cm-1": "80i", "enthalpy_over_the_free_reactants_at_298_K_kJ_mol": {"ωB97M-V": 40.6, "PW6B95-D3(BJ)": 34.1, "PBE0-D3(BJ)": 48.5, "r²SCAN-D4": 60.6, "range": "26.5 kJ/mol, 58% of their mean size", "signs": "agree"}, "of_which_zero_point_kJ_mol": 3.0, "entropy_at_298_K_J_mol_K": -214.0, "parting": ["Hf–I 2.88 Å, order 0.69", "Si–F 1.75 Å, order 0.75"], "forming": ["Hf–F 2.25 Å, order 0.33", "Si–I 2.73 Å, order 0.60"], "other_bonds_between_the_two": ["Hf–O 2.29 Å, order 0.32"], "charge_on_the_first_reactants_atoms_e": -0.02, "structure_Å": "Hf 0.00 0.00 0.00; I -2.20 -1.17 0.92; I -1.42 1.42 -2.06; I 0.32 2.15 1.54; I 1.86 -1.67 0.97; F 0.12 -1.03 -1.99; Si 0.92 0.24 -2.87; O 1.02 1.50 -3.91; Si 1.76 1.59 -5.39; H 1.16 0.60 -6.32; H 1.52 2.96 -5.89; H 3.22 1.35 -5.26; O 1.63 0.74 -1.44; Si 2.78 1.97 -1.24; H 3.71 1.82 -2.38; H 3.45 1.71 0.04; H 2.09 3.27 -1.28; O 1.79 -0.84 -3.71; Si 2.23 -2.43 -3.59; H 3.21 -2.68 -4.67; H 1.04 -3.30 -3.77; H 2.86 -2.68 -2.27"}], "lowest_complexes_found": [{"what": "the reactants' complex", "enthalpy_over_the_free_reactants_at_298_K_kJ_mol": {"ωB97M-V": -46.9, "PW6B95-D3(BJ)": -54.4, "PBE0-D3(BJ)": -35.4, "r²SCAN-D4": -22.4, "range": "32.0 kJ/mol, 80% of their mean size", "signs": "agree"}, "entropy_at_298_K_J_mol_K": -208.7, "parting": ["Hf–I 2.73 Å, order 1.09", "Si–F 1.62 Å, order 1.00"], "forming": ["Hf–F 2.48 Å, order 0.16", "Si–I 3.72 Å, order 0.00"], "other_bonds_between_the_two": ["Hf–O 2.34 Å, order 0.27"], "charge_on_the_first_reactants_atoms_e": -0.14}]}], "rates": {"°C": [100, 200, 300, 400], "log10_rate_constant_cm3_per_molecule_and_s": {"ωB97M-V": [-23.3, -21.8, -20.9, -20.2], "PW6B95-D3(BJ)": [-22.4, -21.1, -20.3, -19.6], "PBE0-D3(BJ)": [-24.4, -22.7, -21.6, -20.8], "r²SCAN-D4": [-26.1, -24.1, -22.7, -21.7], "range": [3.7, 3.0, 2.4, 2.1]}, "ωB97M-V_log10_chance_per_collision": [-13.5, -12.2, -11.2, -10.5], "ωB97M-V_limited_at_300_°C_by": "a saddle", "ωB97M-V_tunnelling_factor_at_the_highest_saddle": [1.0, 1.0, 1.0, 1.0]}, "doubts": ["Some of these results are doubtful; see the notes after them."], "notes_on_the_results": {"doubts": ["The highest saddle is also held by another of the model's groups (Hf–O 2.29 Å, order 0.32). Unless that is a neighbouring group of the site itself, a surface may not offer it, so the saddle may lie too low."]}, "run_times": ["search over shapes, conformers and spins, with the learned potential OrbMol-v2, 4 runs (5 to 17 atoms): 14 to 74 s each on 4 vCPUs (AMD EPYC, Intel Xeon).", "ωB97X-D3(BJ) relaxations and vibrations, and single points in four functionals, in PySCF, 2 runs (5 atoms): 264 to 308 s each on 8 vCPUs (AMD EPYC).", "ωB97X-D3(BJ) relaxations and vibrations, and single points in four functionals, in PySCF, 2 runs (17 atoms): 857 to 1,228 s each on 16 vCPUs (AMD EPYC).", "search for a reaction's path, with the learned potential OrbMol-v2, 2 runs (22 atoms): 486 to 897 s each on 16 vCPUs (AMD EPYC, Intel Xeon).", "ωB97X-D3(BJ) saddle search and vibrations, and single points in four functionals, in PySCF (22 atoms): 16,516 s on 32 vCPUs (AMD EPYC).", "ωB97X-D3(BJ) relaxation of a complex, its vibrations, and single points in four functionals, in PySCF (22 atoms): 7,602 s on 32 vCPUs (AMD EPYC).", "CCSD(T) in a triple-zeta basis, and MP2 in that and a quadruple-zeta one, in PySCF, 2 runs (5 atoms): 762 to 1,367 s each on 16 vCPUs (AMD EPYC).", "CCSD(T) in a triple-zeta basis, and MP2 in that and a quadruple-zeta one, in PySCF, 2 runs (17 atoms): 2,596 to 3,298 s each on 32 vCPUs (AMD EPYC)."]}